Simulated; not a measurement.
{"formula": "Ba3Au4Zn7", "space_group": "C2/m", "property": "plasma frequency and Fermi velocity", "method": {"name": "r²SCAN", "program": "The DFT code and BoltzTraP2 26.3.1", "known_error": "In our tests on 28 metals, its plasma frequencies missed the measured ones by 13% in the median and were mostly too high, most of all in the magnets Fe and FeSn, at 1.7 and 2.6 times the measured."}, "notes": ["BoltzTraP2 interpolated the bands from 3692 irreducible k-points. The sums over the Fermi surface are at 300 K, without spin–orbit coupling. The plasma frequency is Drude's, unscreened. All electrons are taken to have one mean free path λ, which isn't calculated. Correlations that make electrons heavier are left out."], "caution": "The crystal's structure or ground state is in some doubt; see the notes after the results.", "values": {"plasma_frequency_eV": 3.45, "rms_fermi_velocity_1e5_m_per_s": 4.99, "resistivity_times_mean_free_path_1e-16_ohm_m2": 22.8, "lowest_plasma_frequency_eV": 2.44, "highest_plasma_frequency_eV": 4.29, "resistivity_times_mean_free_path_along_best_axis_1e-16_ohm_m2": 15.8, "resistivity_times_mean_free_path_along_worst_axis_1e-16_ohm_m2": 38.4}, "structure": {"cell": {"a": 17.903, "b": 4.403, "c": 9.377, "beta": 119.21}, "sites": [["Ba", "2a", 0, 0, 0], ["Ba", "4i", 0.2832, 0, 0.2912], ["Au", "4i", 0.1111, 0, 0.8179], ["Au", "4i", 0.3676, 0, 0.7296], ["Zn", "2c", 0, 0, 0.5], ["Zn", "4i", 0.1056, 0, 0.3952], ["Zn", "4i", 0.3539, 0, 1.0073], ["Zn", "4i", 0.5017, 0, 0.6584]], "relaxed_in": "r²SCAN", "starting_structure": "a guess, made by putting other elements into a known structure and scaling its cell"}, "ground_state": {"method": "r²SCAN", "program": "dft", "energy_above_hull_meV_per_atom": 63, "magnetic_order": "none"}, "notes_on_the_results": {"notes": ["The plasma frequency is 4.29 eV along b, 3.39 at 4° from c and 2.44 at 4° from the normal to the bc plane, with a root mean square of 3.45. On their own k-mesh, these sums have 0.42 states per eV and atom at the Fermi level.", "The resistivity times λ is 15.8 × 10⁻¹⁶ Ω m² along b, 23.5 at 5° from c and 38.4 at 5° from the normal to the bc plane, with a harmonic mean of 22.8.", "The remaining notes are on the crystal's structure and ground state.", "The crystal's relaxation moved far from the starting structure."]}, "run_times": {"this_property": ["r²SCAN single point with band energies, 13 runs (14 atoms, 135 k-points): from 19 s (bands at 64 k-points) to 70 s (bands at 659 k-points) on 16 vCPUs, summing to 9.0 min.", "BoltzTraP2, band interpolation and Boltzmann transport, 4 runs (14 atoms, 7 bands): from 3 s (64 irreducible k-points) to 10 s (1,318 irreducible k-points) on 4 vCPUs (Intel Xeon), summing to 24 s.", "BoltzTraP2, band interpolation and Boltzmann transport (14 atoms, 7 bands, 3,692 irreducible k-points): 34 s on 32 vCPUs (AMD EPYC).", "Together these used 2.7 vCPU-hours."]}}